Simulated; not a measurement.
{"material": "Pm-3m TiRe(100) on P-4m2 AlInP₂(100) [zincblende (110)]", "family": "metals on semiconductors and insulators", "design": {"substrate": "AlInP2", "film": "TiRe", "fit": 1}, "method": "One abrupt interface between two stoichiometric slabs in vacuum, at 0 K, with the film strained to the substrate. Indices are on the axes of each space group's standard setting. Each crystal was relaxed beforehand in r²SCAN+rVV10 in VASP. The learned potential PET-MAD ranked its faces and endings, and with D3 chose the arrangement, and but for magnetic metals and some other magnets set the film's thinning and inner displacements and each slab's far face, which DFT holds as they are. r²SCAN+rVV10 in our DFT code (PAW, 480 eV, dipole correction) relaxed up to 6 Å on each side of the interface, and the same atoms of each slab alone, for up to three pairs of endings. The values are those of the pair with the highest work of separation less the cost of its two cuts, which is the potential's less what the bare slabs gain in DFT. Band edges are those of the unstrained bulk crystals in HSE06, plus any spin–orbit shift from r²SCAN in VASP, lined up by the atoms' potentials in each slab's middle, and followed to the interface along any field there.", "check_against_measurements": {"summary": "The barriers were compared with published measurements on 249 pairs, whatever face was measured and with a pair's two barriers related by its measured gap, and were 0.45 eV off for electrons and 0.53 for holes (root mean square), with the largest misses on wide gaps. Their differences between two substrates under one metal beat predicting none, though for electrons only narrowly without the gaps of over 5 eV, but those between two metals on one substrate didn't: they were 0.44 eV off against 0.38, though 70% of those measured at 0.2 eV or more had the right sign. The works were compared with those of 62 pairs, mostly from liquid drops on ceramics or glass and then raised by 28% (the median by which the solid metals' calculated surface energies exceed their liquids' measured surface tensions), and were 0.76 J/m² too high on average, most of all on nitrides, SiC and diamond, and their differences were worse than predicting none (1.04 against 0.54 J/m²). The dipole is unchecked. Where two metals' barriers were calculated to differ by 0.65 eV or more, the measured difference was typically a third of that, so a ranking of metals is the calculation's, and may not hold in real contacts. The 25 electron barriers that were calculated at 0.6 eV or less, with 1.5 eV or more for holes, were 0.5 eV too low on average. About a fifth of the library was added after this comparison: most of its magnets, ordered alloys and semimetals, every crystal of over 24 atoms, and those with Pr, Nd or a noble gas. Eleven electron barriers with those metals, seven of them Cr's, were then 0.77 eV off, or 0.43 without Cr on BN, which was 2.2 eV too low. Three more were stopped unfinished.", "properties": {"electron barrier": {"bar": "missed, with an error in a change of substrate of 0.63 eV, against a bar of 0.40 and 1.31 for predicting no change", "least_change_taken_as_resolved": "0.65 eV"}, "hole barrier": {"bar": "missed, with an error in a change of substrate of 0.80 eV, against a bar of 0.40 and 1.71 for predicting no change", "least_change_taken_as_resolved": "0.8 eV"}}, "failed": {"a barrier's change between two metals on one substrate": "an error of 0.44 eV, against a bar of 0.40 and 0.38 for predicting no change", "work of separation": "an error in a change of 1.04 J/m², against a bar of 0.45 and 0.54 for predicting no change"}}, "known_limit": "Against measurements of liquid metals on crystals with a gap, this method's works of separation did worse than predicting no change. They are those of ideal, clean faces, and can be many times the measured ones, above all on diamond, SiC and nitrides.", "warnings": ["Under this face, AlInP₂'s ordered cell has planes with unlike shares of In and Al, where a random alloy's are alike. So its bare levels and the values belong to this ordering and ending, and needn't be the alloy's.", "AlInP₂ is a small ordered cell, which stands for a crystal whose mixed atoms are usually disordered. Its gap and band edges may differ from a random one's by a few tenths of an eV.", "Nothing tests how far the two crystals would react in time, or whether this interface could be grown. Other faces, endings or oxygen contents can give very different values."], "caution": "Some of these results are doubtful; see the notes after them.", "substrate": {"formula": "AlInP2", "space_group": "P-4m2", "lattice_lengths_A": [4.0, 4.0, 5.688], "face": "(100)", "cells_in_the_ending": 1, "outer_planes_before_relaxing": "AlP, InP at 2.0 Å", "on_the_relaxed_bare_face": "each element's outermost atom lies at a depth of 0.0 Å for P, 0.7 Å for Al and 2.1 Å for In", "hse06_gap_eV": 2.19, "r2scan_rvv10_gap_without_spin_orbit_coupling_eV": 1.84, "spin_orbit_coupling_included": true, "bare_ionisation_energy_eV": 5.94, "bare_electron_affinity_eV": 3.76}, "film": {"formula": "TiRe", "space_group": "Pm-3m", "lattice_lengths_A": [3.097, 3.097, 3.097], "face": "(100)", "cells_in_the_ending": 1, "outer_planes_before_relaxing": "Re, Ti at 1.5 Å", "on_the_relaxed_bare_face": "each element's outermost atom lies at a depth of 0.0 Å for Re and 1.6 Å for Ti", "note": "The lattice lengths are the unstrained crystal's, and the bare levels the strained film's.", "bare_work_function_eV": 4.63}, "fit": "12 cells of TiRe(100) on 5 of AlInP₂(100), with [01-3] along [02-1], in 113.7 Å² and 196 atoms; the film is strained by +2.1% and −3.2% in the plane and +1.0% along its normal", "values": {"electron_barrier_eV": 1.13, "hole_barrier_eV": 1.06, "work_of_separation_J_per_m2": 3.94, "shortest_distance_across_A": 2.36, "interface_dipole_eV": -0.26}, "standard_errors": {}, "definitions": {"electron_barrier_eV": "The substrate's conduction edge less the Fermi level.", "hole_barrier_eV": "The Fermi level less the substrate's valence edge.", "work_of_separation_J_per_m2": "The energy to part the interface into two relaxed slabs, with the film still strained.", "shortest_distance_across_A": "The shortest distance between an atom of the substrate and one of the film.", "interface_dipole_eV": "How far joining raises the film's levels against the substrate's, from where a common vacuum level puts them."}, "search": ["the learned potential PET-MAD, with D3's dispersion, relaxed 32 placings of 4 pairs of endings, and has a work of separation of 4.36 J/m² for this one", "AlInP₂ ends, before relaxing and in one cell of its face, in AlP, InP at 2.0 Å", "TiRe ends, before relaxing and in one cell of its face, in Re, Ti at 1.5 Å", "AlInP₂'s indices are on its ordered cell's axes, and its (100) is the (110) face of its parent zincblende"], "other_endings": ["in the same DFT with AlInP₂ ending in InP, AlP at 2.0 Å, which ranks 0.58 J/m² behind: electron barrier 1.22 eV, hole barrier 0.97 eV, dipole −0.18 eV and work of separation 3.36 J/m², with a bare ionisation energy of 5.78 eV for AlInP₂ and Re–P nearest across (its joined cell's furthest atom, of P, moved 1.81 Å; less sure, for a rearranged joined cell and the start of a reaction or of mixing)"], "bonding": "shortest distance across 2.36 Å (Re–P, the film's atom first); contacts within 1.17 times their covalent radii and 0.7 Å of both atoms' shortest: Re–P 17.6 per nm² at 2.36–2.52 Å, Re–Al 17.6 per nm² at 2.50–2.75 Å, Ti–P 4.4 per nm² at 2.61–2.71 Å, Re–In 0.9 per nm² at 2.80 Å, Ti–Al 4.4 per nm² at 2.91–3.05 Å", "structure": {"cell_A": [[-7.999, 5.688, 0.0], [-4.0, -11.376, 0.0], [0.0, 0.0, 44.8]], "symbols": "In P Al P In P Al P In P Al P In P Al P In P Al P In P Al P In P Al P In P Al P In P Al P In P Al P In P Al P In P Al P In P Al P In P Al P In P Al P In P Al P In P Al P In P Al P In P Al P In P Al P In P Al P In P Al P In P Al P In P Al P In P Al P Ti Re Ti Re Ti Re Ti Re Ti Re Ti Re Ti Re Ti Re Ti Re Ti Re Ti Re Ti Re Ti Re Ti Re Ti Re Ti Re Ti Re Ti Re Ti Re Ti Re Ti Re Ti Re Ti Re Ti Re Ti Re Ti Re Ti Re Ti Re Ti Re Ti Re Ti Re Ti Re Ti Re Ti Re Ti Re Ti Re Ti Re Ti Re Ti Re Ti Re Ti Re Ti Re Ti Re Ti Re Ti Re Ti Re Ti Re Ti Re", "substrate_atoms": 100, "positions_from_the_learned_potential_A": [[-8.01, -6.11, 7.83], [-6.0, -1.75, 7.25], [-6.0, -2.87, 9.34], [-8.0, -4.16, 9.39], [-8.0, -5.71, 11.43], [-6.0, -1.58, 11.38], [-6.0, -2.84, 13.4], [-8.0, -4.14, 13.4], [-8.0, -5.69, 15.4], [-6.0, -1.55, 15.4], [-6.0, -2.84, 17.4], [-8.0, -4.14, 17.4], [-8.0, -5.69, 19.4], [-6.0, -1.55, 19.4], [-5.94, -2.75, 21.45], [-7.98, -3.95, 21.34], [-7.9, -5.35, 23.41], [-5.92, -1.62, 23.6], [-4.29, -2.04, 25.42], [-8.44, -3.72, 25.63], [-8.01, -0.42, 7.83], [-6.0, 3.94, 7.25], [-6.0, 2.82, 9.34], [-8.0, 1.53, 9.39], [-8.0, -0.02, 11.43], [-6.0, 4.11, 11.38], [-6.0, 2.84, 13.4], [-8.0, 1.55, 13.4], [-8.0, -0.0, 15.4], [-6.0, 4.14, 15.4], [-6.0, 2.84, 17.4], [-8.0, 1.55, 17.4], [-8.0, -0.0, 19.4], [-6.0, 4.14, 19.4], [-6.05, 2.8, 21.39], [-7.96, 1.36, 21.59], [-8.08, -0.07, 23.94], [-9.87, -6.98, 23.09], [-9.42, -6.85, 25.39], [-6.37, 1.83, 25.76], [-4.01, -6.11, 7.83], [-2.0, -1.75, 7.25], [-2.0, -2.87, 9.34], [-4.0, -4.16, 9.39], [-4.0, -5.71, 11.43], [-2.0, -1.58, 11.38], [-2.0, -2.84, 13.4], [-4.0, -4.14, 13.4], [-4.0, -5.69, 15.4], [-2.0, -1.55, 15.4], [-2.0, -2.84, 17.4], [-4.0, -4.14, 17.4], [-4.0, -5.69, 19.4], [-2.0, -1.55, 19.4], [-1.92, -3.0, 21.28], [-4.0, -4.13, 21.4], [-4.1, -5.64, 23.43], [-1.99, -1.77, 23.23], [-1.48, -2.91, 25.33], [-5.33, -4.75, 25.65], [-4.01, -0.42, 7.83], [-6.0, -7.44, 7.25], [-6.0, -8.56, 9.34], [-4.0, 1.53, 9.39], [-4.0, -0.02, 11.43], [-6.0, -7.27, 11.38], [-6.0, -8.53, 13.4], [-4.0, 1.55, 13.4], [-4.0, -0.0, 15.4], [-6.0, -7.24, 15.4], [-6.0, -8.53, 17.4], [-4.0, 1.55, 17.4], [-4.0, -0.0, 19.4], [-6.0, -7.24, 19.4], [-6.04, -8.55, 21.31], [-4.02, 1.56, 21.36], [-3.89, 0.0, 23.29], [-6.12, -7.13, 23.1], [-6.37, -7.67, 25.36], [-3.31, 0.93, 25.64], [-8.01, 5.27, 7.83], [-10.0, -1.75, 7.25], [-10.0, -2.87, 9.34], [-4.0, -9.85, 9.39], [-8.0, 5.67, 11.43], [-10.0, -1.58, 11.38], [-10.0, -2.84, 13.4], [-4.0, -9.83, 13.4], [0.0, 0.0, 15.4], [-10.0, -1.55, 15.4], [-10.0, -2.84, 17.4], [-4.0, -9.83, 17.4], [0.0, 0.0, 19.4], [-10.0, -1.55, 19.4], [-10.04, -2.78, 21.44], [-4.04, -9.78, 21.38], [-0.06, -0.15, 23.17], [-10.2, -1.64, 23.52], [-3.33, -8.43, 25.39], [-0.29, -0.04, 25.7], [-9.35, -6.67, 37.55], [-7.35, 3.76, 36.16], [-9.35, -6.66, 34.52], [-7.35, 3.76, 32.98], [-9.35, -6.66, 31.42], [-7.35, 3.75, 29.86], [-9.36, -6.65, 28.3], [-7.41, 3.7, 26.79], [-0.35, -0.03, 37.55], [-2.35, -0.98, 36.16], [-0.35, -0.03, 34.52], [-2.35, -0.98, 32.98], [-0.35, -0.03, 31.43], [-2.35, -1.0, 29.88], [-0.35, -0.02, 28.39], [-2.33, -0.94, 26.8], [-3.35, 0.92, 37.55], [-5.35, -0.03, 36.16], [-3.35, 0.92, 34.52], [-5.35, -0.03, 32.98], [-3.35, 0.92, 31.44], [-5.34, -0.05, 29.88], [-3.34, 0.9, 28.37], [-5.32, -0.05, 26.78], [-6.35, 1.86, 37.55], [-8.35, 0.92, 36.16], [-6.35, 1.87, 34.52], [-8.35, 0.92, 32.98], [-6.35, 1.87, 31.44], [-8.35, 0.91, 29.88], [-6.35, 1.82, 28.39], [-8.37, 0.78, 26.6], [-1.35, -2.88, 37.55], [-3.35, -3.82, 36.16], [-1.35, -2.87, 34.52], [-3.35, -3.82, 32.98], [-1.35, -2.88, 31.43], [-3.36, -3.83, 29.87], [-1.34, -2.93, 28.31], [-3.37, -3.94, 26.76], [-4.35, -1.93, 37.55], [-6.35, -2.88, 36.16], [-4.35, -1.92, 34.52], [-6.35, -2.88, 32.98], [-4.35, -1.93, 31.43], [-6.36, -2.87, 29.85], [-4.34, -1.96, 28.32], [-6.4, -2.82, 26.66], [-7.35, -0.98, 37.55], [-9.35, -1.93, 36.16], [-7.35, -0.98, 34.52], [-9.35, -1.93, 32.98], [-7.35, -0.98, 31.43], [-9.35, -1.92, 29.85], [-7.34, -0.97, 28.34], [-9.28, -1.68, 26.68], [-2.35, -5.72, 37.55], [-4.35, -6.67, 36.16], [-2.35, -5.72, 34.52], [-4.35, -6.67, 32.98], [-2.36, -5.72, 31.44], [-4.37, -6.67, 29.87], [-2.38, -5.71, 28.36], [-4.39, -6.59, 26.82], [-5.35, -4.77, 37.55], [-7.35, -5.72, 36.16], [-5.35, -4.77, 34.52], [-7.35, -5.72, 32.98], [-5.36, -4.77, 31.43], [-7.37, -5.71, 29.84], [-5.41, -4.75, 28.35], [-7.39, -5.65, 26.62], [-8.35, -3.82, 37.55], [-10.35, -4.77, 36.16], [-8.35, -3.82, 34.52], [-10.35, -4.77, 32.98], [-8.35, -3.82, 31.42], [-10.34, -4.76, 29.84], [-8.34, -3.78, 28.3], [-10.34, -4.74, 26.7], [-3.35, -8.56, 37.55], [-5.35, -9.51, 36.16], [-3.35, -8.56, 34.52], [-5.35, -9.51, 32.98], [-3.35, -8.56, 31.42], [-5.34, -9.49, 29.86], [-3.33, -8.54, 28.3], [-5.33, -9.54, 26.74], [-6.35, -7.62, 37.55], [-4.35, 2.81, 36.16], [-6.35, -7.61, 34.52], [-4.35, 2.81, 32.98], [-6.35, -7.61, 31.42], [-4.35, 2.83, 29.86], [-6.36, -7.59, 28.3], [-4.36, 2.73, 26.78]], "relaxed_positions_A": [[-8.01, -6.11, 7.83], [-6.0, -1.75, 7.25], [-6.0, -2.87, 9.34], [-8.0, -4.16, 9.39], [-8.0, -5.71, 11.43], [-6.0, -1.58, 11.38], [-6.0, -2.84, 13.4], [-8.0, -4.14, 13.4], [-8.0, -5.69, 15.4], [-6.0, -1.55, 15.4], [-6.0, -2.84, 17.4], [-8.0, -4.14, 17.4], [-8.0, -5.69, 19.4], [-6.0, -1.55, 19.4], [-5.94, -2.74, 21.46], [-7.96, -3.98, 21.39], [-7.82, -5.38, 23.47], [-5.91, -1.57, 23.59], [-4.36, -2.06, 25.43], [-8.47, -3.64, 25.74], [-8.01, -0.42, 7.83], [-6.0, 3.94, 7.25], [-6.0, 2.82, 9.34], [-8.0, 1.53, 9.39], [-8.0, -0.02, 11.43], [-6.0, 4.11, 11.38], [-6.0, 2.84, 13.4], [-8.0, 1.55, 13.4], [-8.0, 0.0, 15.4], [-6.0, 4.14, 15.4], [-6.0, 2.84, 17.4], [-8.0, 1.55, 17.4], [-8.0, 0.0, 19.4], [-6.0, 4.14, 19.4], [-6.05, 2.79, 21.39], [-7.97, 1.35, 21.6], [-8.13, -0.08, 23.98], [-9.84, -6.99, 23.09], [-9.43, -6.85, 25.38], [-6.4, 1.82, 25.78], [-4.01, -6.11, 7.83], [-2.0, -1.75, 7.25], [-2.0, -2.87, 9.34], [-4.0, -4.16, 9.39], [-4.0, -5.71, 11.43], [-2.0, -1.58, 11.38], [-2.0, -2.84, 13.4], [-4.0, -4.14, 13.4], [-4.0, -5.69, 15.4], [-2.0, -1.55, 15.4], [-2.0, -2.84, 17.4], [-4.0, -4.14, 17.4], [-4.0, -5.69, 19.4], [-2.0, -1.55, 19.4], [-1.92, -2.99, 21.29], [-4.0, -4.13, 21.4], [-4.07, -5.63, 23.43], [-1.98, -1.73, 23.24], [-1.51, -2.94, 25.28], [-5.3, -4.74, 25.71], [-4.01, -0.42, 7.83], [-6.0, -7.44, 7.25], [-6.0, -8.56, 9.34], [-4.0, 1.53, 9.39], [-4.0, -0.02, 11.43], [-6.0, -7.27, 11.38], [-6.0, -8.53, 13.4], [-4.0, 1.55, 13.4], [-4.0, 0.0, 15.4], [-6.0, -7.24, 15.4], [-6.0, -8.53, 17.4], [-4.0, 1.55, 17.4], [-4.0, 0.0, 19.4], [-6.0, -7.24, 19.4], [-6.01, -8.57, 21.29], [-4.01, 1.57, 21.35], [-3.91, 0.04, 23.3], [-6.06, -7.16, 23.1], [-6.35, -7.69, 25.34], [-3.32, 0.94, 25.67], [-8.01, 5.27, 7.83], [-10.0, -1.75, 7.25], [-10.0, -2.87, 9.34], [-4.0, -9.85, 9.39], [-8.0, 5.67, 11.43], [-10.0, -1.58, 11.38], [-10.0, -2.84, 13.4], [-4.0, -9.83, 13.4], [0.0, 0.0, 15.4], [-10.0, -1.55, 15.4], [-10.0, -2.84, 17.4], [-4.0, -9.83, 17.4], [0.0, 0.0, 19.4], [-10.0, -1.55, 19.4], [-10.02, -2.8, 21.42], [-4.01, -9.79, 21.37], [-0.03, -0.14, 23.16], [-10.2, -1.67, 23.51], [-3.33, -8.43, 25.38], [-0.28, -0.02, 25.73], [-9.36, -6.66, 37.57], [-7.36, 3.77, 36.18], [-9.36, -6.65, 34.54], [-7.36, 3.77, 33.01], [-9.36, -6.66, 31.43], [-7.36, 3.76, 29.89], [-9.36, -6.65, 28.33], [-7.42, 3.71, 26.79], [-0.36, -0.02, 37.57], [-2.36, -0.97, 36.18], [-0.36, -0.02, 34.54], [-2.36, -0.97, 33.01], [-0.36, -0.02, 31.44], [-2.36, -0.98, 29.89], [-0.36, -0.02, 28.4], [-2.35, -0.94, 26.77], [-3.36, 0.93, 37.57], [-5.36, -0.02, 36.18], [-3.36, 0.93, 34.54], [-5.36, -0.02, 33.01], [-3.36, 0.93, 31.44], [-5.35, -0.04, 29.9], [-3.35, 0.91, 28.38], [-5.34, -0.04, 26.8], [-6.36, 1.88, 37.57], [-8.36, 0.93, 36.18], [-6.36, 1.88, 34.54], [-8.36, 0.93, 33.01], [-6.35, 1.87, 31.45], [-8.36, 0.93, 29.91], [-6.36, 1.85, 28.39], [-8.44, 0.79, 26.62], [-1.36, -2.86, 37.57], [-3.36, -3.81, 36.18], [-1.36, -2.86, 34.54], [-3.36, -3.81, 33.01], [-1.36, -2.86, 31.45], [-3.37, -3.81, 29.9], [-1.35, -2.9, 28.33], [-3.34, -3.93, 26.8], [-4.36, -1.92, 37.57], [-6.36, -2.87, 36.18], [-4.36, -1.91, 34.54], [-6.36, -2.87, 33.01], [-4.36, -1.92, 31.44], [-6.37, -2.86, 29.89], [-4.35, -1.94, 28.34], [-6.43, -2.82, 26.76], [-7.36, -0.97, 37.57], [-9.36, -1.92, 36.18], [-7.36, -0.97, 34.54], [-9.36, -1.92, 33.01], [-7.36, -0.97, 31.46], [-9.36, -1.9, 29.88], [-7.35, -0.95, 28.38], [-9.31, -1.63, 26.75], [-2.36, -5.71, 37.57], [-4.36, -6.66, 36.18], [-2.36, -5.71, 34.54], [-4.36, -6.66, 33.01], [-2.37, -5.71, 31.46], [-4.38, -6.66, 29.89], [-2.37, -5.7, 28.42], [-4.36, -6.61, 26.85], [-5.36, -4.76, 37.57], [-7.36, -5.71, 36.18], [-5.36, -4.76, 34.54], [-7.36, -5.71, 33.01], [-5.37, -4.77, 31.45], [-7.38, -5.71, 29.88], [-5.41, -4.75, 28.37], [-7.39, -5.65, 26.55], [-8.36, -3.81, 37.57], [-10.36, -4.76, 36.18], [-8.36, -3.81, 34.54], [-10.36, -4.76, 33.01], [-8.37, -3.81, 31.44], [-10.35, -4.76, 29.88], [-8.36, -3.8, 28.35], [-10.34, -4.75, 26.73], [-3.36, -8.55, 37.57], [-5.36, -9.5, 36.18], [-3.36, -8.55, 34.54], [-5.36, -9.5, 33.01], [-3.36, -8.55, 31.44], [-5.36, -9.49, 29.89], [-3.34, -8.55, 28.35], [-5.33, -9.54, 26.74], [-6.36, -7.6, 37.57], [-4.36, 2.82, 36.18], [-6.36, -7.6, 34.54], [-4.36, 2.82, 33.01], [-6.37, -7.6, 31.43], [-4.36, 2.83, 29.88], [-6.38, -7.59, 28.3], [-4.36, 2.75, 26.78]], "largest_force_eV_per_A": 0.043}, "notes_on_the_results": {"warnings": ["The joined cell has rearranged, moving an atom of Al in AlInP₂ by 1.8 Å, and another search could end elsewhere.", "The crystals have begun to react or mix, and the values include that. These atoms have lost at least half of their shortest bonds to their own crystal, and are bonded to the other: 1 P of AlInP₂ (from In to Re), 1 Al of AlInP₂ (from P to Re) and 1 P of AlInP₂ (from Al to Re)."]}, "run_times": ["structure search with the learned potential PET-MAD and D3 (196 atoms): 510 s on 16 vCPUs (AMD EPYC).", "r²SCAN+rVV10 potentials and edges of a bulk crystal in our DFT code (4 atoms): 5 s on 16 vCPUs (AMD EPYC).", "HSE06 band edges of a bulk crystal in our DFT code (4 atoms): 7 s on 16 vCPUs (AMD EPYC).", "r²SCAN+rVV10 relaxation of a slab in our DFT code, 5 runs (96 to 196 atoms): 134 to 1,767 s each on 16 vCPUs (AMD EPYC, Intel Xeon).", "r²SCAN+rVV10 single point of a slab in our DFT code, 2 runs (196 atoms): 413 to 462 s each on 60 vCPUs (AMD EPYC, Intel Xeon).", "r²SCAN+rVV10 single point of a slab in our DFT code, 3 runs (96 to 100 atoms): 135 to 308 s each on 16 vCPUs (AMD EPYC, Intel Xeon)."]}